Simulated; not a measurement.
{"series": "Local modes of P_Si–H_i in zircon, ZrSiO₄, by charge", "what_changes": "the charge", "about": "These values are gathered from the members' own records, and the series may have further members that aren't given here. A pair of members is compared in the methods that have both. The methods disagree on it if two put it in opposite orders, each by more than any stated margin, and it's otherwise too close to tell if one is within that margin. Signs are counted likewise. A percentage is null where the mean size is within the margin. Agreement between methods doesn't show that they're right.", "quantities": [{"quantity": "the harmonic wavenumber of the highest local vibrational mode of the defect's light atoms and their neighbours, in cm⁻¹", "methods_and_checks": ["Plane-wave PAW DFT in VASP, by finite displacements, in cells of 64 to 224 sites. Each method relaxes the defect itself, on one fixed lattice. A mode counts as local only outside the host's phonon bands, so a defect with none may still vibrate faster than one whose mode lies in a gap between them. Another method's value is for the mode that is highest in r²SCAN, though it may not be that method's own highest. It's r²SCAN's value times their ratio, which may be from a smaller cell or fewer k-points. A small v is a vacancy. For modes of H, r²SCAN passed a check against 43 measured lines, mostly stretches, in Si, Ge, III–V and II–VI compounds and oxides. Taking the anharmonic fundamental where one is given, it was 3.3% off on average and 12% at worst, and its changes between defects in one host were 15% off, with the right sign in all 61 that were over 3%. Ten of those stretches have only a harmonic value, which was 5% too high on average. With the same anharmonic shifts, HSE06 was about 4% off (mostly too high), PBEsol 6% (mostly too low) and RPBE 3%."], "members": [{"member": "-2", "note": "In r²SCAN it lies 131% above the host's phonon bands. The light atom with the largest share is H (97%), which is nearest to P at 1.39 Å. Its form may be metastable in r²SCAN.", "r²SCAN": 2552.0, "HSE06": 2598.0, "PBEsol": 2400.0, "RPBE": 2447.0}, {"member": "0", "note": "In r²SCAN it lies 135% above the host's phonon bands. The light atom with the largest share is H (98%), which is nearest to P at 1.39 Å.", "r²SCAN": 2597.0, "HSE06": 2629.0, "PBEsol": 2481.0, "RPBE": 2535.0}], "agreement": {"margin": 10.0, "all methods": {"on_each_member's_sign": {"agree": 2, "disagree": 0}, "on_each_pair's_order": {"agree": 1, "disagree": 0}}, "HSE06 against r²SCAN": {"on_each_member's_sign": {"agree": 2, "disagree": 0}, "on_each_pair's_order": {"agree": 1, "disagree": 0}, "mean_difference": 39.0, "mean_absolute_difference_as_percent_of_the_mean_size": 1.5, "mean_absolute_difference_in_changes_between_members_as_percent_of_their_mean_size": 31.1}, "PBEsol against r²SCAN": {"on_each_member's_sign": {"agree": 2, "disagree": 0}, "on_each_pair's_order": {"agree": 1, "disagree": 0}, "mean_difference": -134.0, "mean_absolute_difference_as_percent_of_the_mean_size": 5.2, "mean_absolute_difference_in_changes_between_members_as_percent_of_their_mean_size": 80.0}, "RPBE against r²SCAN": {"on_each_member's_sign": {"agree": 2, "disagree": 0}, "on_each_pair's_order": {"agree": 1, "disagree": 0}, "mean_difference": -83.5, "mean_absolute_difference_as_percent_of_the_mean_size": 3.2, "mean_absolute_difference_in_changes_between_members_as_percent_of_their_mean_size": 95.6}}}]}